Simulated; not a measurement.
{"formula": "KBaSbO4", "space_group": "I4mm", "property": "elastic stiffness", "method": {"name": "r²SCAN, from the stresses under strains of about 1% with the atoms relaxed, at 0 K", "program": "dft", "known_error": "In our tests of r²SCAN on semiconductors and insulators without moments, the bulk modulus was typically 6% from the measured one (167 crystals), and the shear modulus 4%, mostly too high (57)."}, "notes": ["The constants are the independent ones, in Voigt's notation, with x along a and y in the plane of a and b.", "The first three moduli are a polycrystal's, as Hill's means of Reuss's and Voigt's bounds, and they give the sound speeds and the Debye temperature. The hydrostatic bulk modulus is a single crystal's, in the limit of zero pressure. The minimum conductivity is Cahill's estimate of what vibrations alone would carry in the same solid fully disordered, at high temperature, and isn't the crystal's.", "An elastically stable crystal can still have unstable vibrations.", "The values leave out spin–orbit coupling.", "The remaining notes are on the crystal's structure and ground state.", "The gap in r²SCAN is typically 20 to 30% too narrow, by our tests."], "values": {"bulk_modulus_GPa": 96.1, "shear_modulus_GPa": 49.9, "young_modulus_GPa": 128, "poisson_ratio": 0.28, "elastically_stable": true, "elastic_constants_GPa": {"C11": 203, "C12": 40.4, "C13": 51.4, "C33": 173, "C44": 28.8, "C66": 71.9}, "density_g_per_cm3": 5.52, "hydrostatic_bulk_modulus_GPa": 96.0, "bulk_modulus_bounds_GPa": [96.0, 96.2], "shear_modulus_bounds_GPa": [44.9, 55.0], "universal_anisotropy_index": 1.1, "bulk_over_shear_modulus": 1.92, "young_moduli_along_x_y_z_GPa": [184, 184, 152], "linear_compressibilities_along_x_y_z_per_TPa": [3.3, 3.3, 3.81], "longitudinal_sound_speed_km_per_s": 5.43, "transverse_sound_speed_km_per_s": 3.01, "mean_sound_speed_km_per_s": 3.35, "debye_temperature_K": 400, "minimum_lattice_thermal_conductivity_W_per_m_K": 1.0}, "structure": {"cell": {"a": 4.058, "c": 13.243}, "sites": [["K", "2a", 0, 0, 0], ["Ba", "2a", 0, 0, 0.3024], ["Sb", "2a", 0, 0, 0.6442], ["O", "2a", 0, 0, 0.4995], ["O", "2a", 0, 0, 0.7931], ["O", "4b", 0, 0.5, 0.1535]], "relaxed_in": "r²SCAN", "starting_structure": "a guess, made by putting other elements into another crystal's structure, and relaxing or resizing it with learned potentials"}, "ground_state": {"method": "r²SCAN", "program": "dft", "energy_above_hull_meV_per_atom": 0, "magnetic_order": "none"}, "run_times": {"this_property": ["r²SCAN relaxation in a fixed cell for the elastic constants, 5 runs (7 atoms, 147 k-points): from 8 s (1 step) to 30 s (5 steps) on 4 vCPUs (Intel Xeon), summing to 90 s."]}}